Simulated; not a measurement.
{"series": "added X (7.1 per nm², or 2 for each (1×1) cell of the unreconstructed face), on bare NiSi(010), in the setting Pnma, whose b is the shortest axis", "what_changes": "the halogen X", "about": "These values are gathered from the members' own records, and the series may have further members that aren't given here. A pair of members is compared in the methods that have both. The methods disagree on it if two put it in opposite orders, each by more than any stated margin, and it's otherwise too close to tell if one is within that margin. Signs are counted likewise. A percentage is null where the mean size is within the margin. Agreement between methods doesn't show that they're right.", "quantities": [{"quantity": "the mean energy of 1/2 X₂(g) → X(surface), in eV", "methods_and_checks": ["r²SCAN+rVV10, on the lowest structures that a search on learned potentials and DFT's relaxations found. A mean or a change counts from the starting surface. RPBE and rev-vdW-DF2 are single points on the r²SCAN+rVV10 structures and lattice, and of those only rev-vdW-DF2 has dispersion. The cell keeps the untreated lattice, so a modified layer can be strained. Energies have no zero-point, thermal or spin–orbit terms, and none is a barrier. These values haven't been checked against measurements. "], "members": [{"member": "F", "note": "Back bonds broken in the cell: 4. Added atoms that lie beneath a neighbour: 0. Its own record lists a doubt.", "r²SCAN+rVV10": -4.5, "RPBE": -3.82, "rev-vdW-DF2": -4.17}, {"member": "Cl", "note": "Back bonds broken in the cell: 11. Added atoms that lie beneath a neighbour: 0. Atoms other than H, N, O, S and halogens that lie over 1.2 Å from the starting places that they best match: 2 Si (up to 6.1 Å). New bonds among the surface's own atoms: 3 Ni–Si and 3 Si–Si. Its own record lists a doubt.", "r²SCAN+rVV10": -2.23, "RPBE": -1.61, "rev-vdW-DF2": -2.01}, {"member": "Br", "note": "Back bonds broken in the cell: 4. Added atoms that lie beneath a neighbour: 0. Its own record lists a doubt.", "r²SCAN+rVV10": -1.91, "RPBE": -1.17, "rev-vdW-DF2": -1.69}, {"member": "I", "note": "Back bonds broken in the cell: 9. Added atoms that lie beneath a neighbour: 0. Atoms other than H, N, O, S and halogens that lie over 1.2 Å from the starting places that they best match: 2 Si (up to 4.2 Å). New bonds among the surface's own atoms: 4 Si–Si. Its own record lists a doubt.", "r²SCAN+rVV10": -1.58, "RPBE": -0.88, "rev-vdW-DF2": -1.44}], "agreement": {"margin": 0.03, "all methods": {"on_each_member's_sign": {"agree": 4, "disagree": 0}, "on_each_pair's_order": {"agree": 6, "disagree": 0}}, "RPBE against r²SCAN+rVV10": {"on_each_member's_sign": {"agree": 4, "disagree": 0}, "on_each_pair's_order": {"agree": 6, "disagree": 0}, "mean_difference": 0.685, "mean_absolute_difference_as_percent_of_the_mean_size": 26.8, "mean_absolute_difference_in_changes_between_members_as_percent_of_their_mean_size": 4.2}, "rev-vdW-DF2 against r²SCAN+rVV10": {"on_each_member's_sign": {"agree": 4, "disagree": 0}, "on_each_pair's_order": {"agree": 6, "disagree": 0}, "mean_difference": 0.228, "mean_absolute_difference_as_percent_of_the_mean_size": 8.9, "mean_absolute_difference_in_changes_between_members_as_percent_of_their_mean_size": 6.3}}}, {"quantity": "the change of the work function, in eV", "methods_and_checks": ["r²SCAN+rVV10, on the lowest structures that a search on learned potentials and DFT's relaxations found. A mean or a change counts from the starting surface. RPBE and rev-vdW-DF2 are single points on the r²SCAN+rVV10 structures and lattice, and of those only rev-vdW-DF2 has dispersion. The cell keeps the untreated lattice, so a modified layer can be strained. Energies have no zero-point, thermal or spin–orbit terms, and none is a barrier. These values haven't been checked against measurements. A rebuilt layer's shift of levels depends on the structure that its search ended in, which all the methods share. In 76 such layers a second search moved it by a mean 22% (0.24 eV) in r²SCAN+rVV10, and by up to 2 eV, with a change of sign. It moved 78 plain overlayers' shifts by a mean 4%, and seven of those by 0.05 to 0.5 eV."], "members": [{"member": "F", "note": "Its own record lists a doubt.", "r²SCAN+rVV10": 1.38, "RPBE": 1.33, "rev-vdW-DF2": 1.37}, {"member": "Cl", "note": "Its own record lists a doubt.", "r²SCAN+rVV10": 0.65, "RPBE": 0.67, "rev-vdW-DF2": 0.62}, {"member": "Br", "note": "Its own record lists a doubt.", "r²SCAN+rVV10": 0.34, "RPBE": 0.33, "rev-vdW-DF2": 0.3}, {"member": "I", "note": "Its own record lists a doubt.", "r²SCAN+rVV10": 0.47, "RPBE": 0.43, "rev-vdW-DF2": 0.37}], "agreement": {"margin": 0.03, "all methods": {"on_each_member's_sign": {"agree": 4, "disagree": 0}, "on_each_pair's_order": {"agree": 6, "disagree": 0}}, "RPBE against r²SCAN+rVV10": {"on_each_member's_sign": {"agree": 4, "disagree": 0}, "on_each_pair's_order": {"agree": 6, "disagree": 0}, "mean_difference": -0.02, "mean_absolute_difference_as_percent_of_the_mean_size": 4.2, "mean_absolute_difference_in_changes_between_members_as_percent_of_their_mean_size": 7.3}, "rev-vdW-DF2 against r²SCAN+rVV10": {"on_each_member's_sign": {"agree": 4, "disagree": 0}, "on_each_pair's_order": {"agree": 6, "disagree": 0}, "mean_difference": -0.045, "mean_absolute_difference_as_percent_of_the_mean_size": 6.3, "mean_absolute_difference_in_changes_between_members_as_percent_of_their_mean_size": 8.5}}}, {"quantity": "the energy to take off NiX₂(g), in eV", "methods_and_checks": ["r²SCAN+rVV10. Each value is one local removal from the lowest structure that a search found, with ligands from within 5 Å. What stays behind was only relaxed, so a value is an upper bound, and can jump by several eV between members with the atom that was within reach and how well its hole heals. All the methods share those structures, so their agreement doesn't make such a jump a trend in etching. None has been checked against a measurement. RPBE and rev-vdW-DF2 are single points on the r²SCAN+rVV10 structures and lattice, and of those only rev-vdW-DF2 has dispersion. The cell keeps the untreated lattice, so a modified layer can be strained. Energies have no zero-point, thermal or spin–orbit terms, and none is a barrier."], "members": [{"member": "F", "note": "Bonds cut: 4 Ni–Si and 2 Si–F. It had none of its 2 ligands, and took 2 from other atoms. Its own record lists a doubt.", "r²SCAN+rVV10": 6.51, "RPBE": 5.23, "rev-vdW-DF2": 6.33}, {"member": "Cl", "note": "Bonds cut: 3 Ni–Si, 1 Si–Cl and 1 Ni–Cl. It had 1 of its 2 ligands, and took 1 from other atoms. Its own record lists a doubt.", "r²SCAN+rVV10": 4.42, "RPBE": 2.93, "rev-vdW-DF2": 4.43}, {"member": "Br", "note": "Bonds cut: 4 Ni–Si, 1 Si–Br and 1 Ni–Br. It had 1 of its 2 ligands, and took 1 from other atoms. Its own record lists a doubt.", "r²SCAN+rVV10": 4.19, "RPBE": 2.44, "rev-vdW-DF2": 4.22}, {"member": "I", "note": "Bonds cut: 4 Ni–Si and 3 Ni–I. It had 1 of its 2 ligands, but by the net change it left 1 of those behind, and took 2 from other atoms. Its own record lists a doubt.", "r²SCAN+rVV10": 3.96, "RPBE": 2.05, "rev-vdW-DF2": 4.15}], "agreement": {"margin": 0.03, "all methods": {"on_each_member's_sign": {"agree": 4, "disagree": 0}, "on_each_pair's_order": {"agree": 6, "disagree": 0}}, "RPBE against r²SCAN+rVV10": {"on_each_member's_sign": {"agree": 4, "disagree": 0}, "on_each_pair's_order": {"agree": 6, "disagree": 0}, "mean_difference": -1.61, "mean_absolute_difference_as_percent_of_the_mean_size": 33.7, "mean_absolute_difference_in_changes_between_members_as_percent_of_their_mean_size": 27.3}, "rev-vdW-DF2 against r²SCAN+rVV10": {"on_each_member's_sign": {"agree": 4, "disagree": 0}, "on_each_pair's_order": {"agree": 6, "disagree": 0}, "mean_difference": 0.0125, "mean_absolute_difference_as_percent_of_the_mean_size": 2.1, "mean_absolute_difference_in_changes_between_members_as_percent_of_their_mean_size": 14.3}}}, {"quantity": "the energy to take off Ni(g), in eV", "methods_and_checks": ["r²SCAN+rVV10. Each value is one local removal from the lowest structure that a search found, with ligands from within 5 Å. What stays behind was only relaxed, so a value is an upper bound, and can jump by several eV between members with the atom that was within reach and how well its hole heals. All the methods share those structures, so their agreement doesn't make such a jump a trend in etching. None has been checked against a measurement. RPBE and rev-vdW-DF2 are single points on the r²SCAN+rVV10 structures and lattice, and of those only rev-vdW-DF2 has dispersion. The cell keeps the untreated lattice, so a modified layer can be strained. Energies have no zero-point, thermal or spin–orbit terms, and none is a barrier."], "members": [{"member": "Cl", "note": "Bonds cut: 3 Ni–Si and 1 Ni–Cl. Its own record lists a doubt.", "r²SCAN+rVV10": 5.73, "RPBE": 4.86, "rev-vdW-DF2": 5.6}, {"member": "Br", "note": "Bonds cut: 4 Ni–Si and 1 Ni–Br. Its own record lists a doubt.", "r²SCAN+rVV10": 5.74, "RPBE": 4.86, "rev-vdW-DF2": 5.64}], "agreement": {"margin": 0.03, "all methods": {"on_each_member's_sign": {"agree": 2, "disagree": 0}, "on_each_pair's_order": {"agree": 0, "disagree": 0, "too_close_to_tell": 1}}, "RPBE against r²SCAN+rVV10": {"on_each_member's_sign": {"agree": 2, "disagree": 0}, "on_each_pair's_order": {"agree": 0, "disagree": 0, "too_close_to_tell": 1}, "mean_difference": -0.875, "mean_absolute_difference_as_percent_of_the_mean_size": 15.3, "mean_absolute_difference_in_changes_between_members_as_percent_of_their_mean_size": null}, "rev-vdW-DF2 against r²SCAN+rVV10": {"on_each_member's_sign": {"agree": 2, "disagree": 0}, "on_each_pair's_order": {"agree": 0, "disagree": 0, "too_close_to_tell": 1}, "mean_difference": -0.115, "mean_absolute_difference_as_percent_of_the_mean_size": 2.0, "mean_absolute_difference_in_changes_between_members_as_percent_of_their_mean_size": null}}}, {"quantity": "the energy to take off SiX₄(g), in eV", "methods_and_checks": ["r²SCAN+rVV10. Each value is one local removal from the lowest structure that a search found, with ligands from within 5 Å. What stays behind was only relaxed, so a value is an upper bound, and can jump by several eV between members with the atom that was within reach and how well its hole heals. All the methods share those structures, so their agreement doesn't make such a jump a trend in etching. None has been checked against a measurement. RPBE and rev-vdW-DF2 are single points on the r²SCAN+rVV10 structures and lattice, and of those only rev-vdW-DF2 has dispersion. The cell keeps the untreated lattice, so a modified layer can be strained. Energies have no zero-point, thermal or spin–orbit terms, and none is a barrier."], "members": [{"member": "Cl", "note": "Bonds cut: 2 Ni–Si, 2 Si–Si, 3 Si–Cl and 1 Ni–Cl. It had 1 of its 4 ligands, and took 3 from other atoms. Its own record lists a doubt.", "r²SCAN+rVV10": 2.8, "RPBE": 0.84, "rev-vdW-DF2": 2.59}, {"member": "Br", "note": "Bonds cut: 4 Ni–Si and 4 Si–Br. It had 1 of its 4 ligands, and took 3 from other atoms. Its own record lists a doubt.", "r²SCAN+rVV10": 3.26, "RPBE": 0.5, "rev-vdW-DF2": 2.75}, {"member": "I", "note": "Bonds cut: 2 Ni–Si, 2 Si–Si, 4 Ni–I and 1 Si–I. It had 1 of its 4 ligands, and took 3 from other atoms. Its own record lists a doubt.", "r²SCAN+rVV10": 4.32, "RPBE": 1.46, "rev-vdW-DF2": 4.11}], "agreement": {"margin": 0.03, "all methods": {"on_each_member's_sign": {"agree": 3, "disagree": 0}, "on_each_pair's_order": {"agree": 2, "disagree": 1}}, "RPBE against r²SCAN+rVV10": {"on_each_member's_sign": {"agree": 3, "disagree": 0}, "on_each_pair's_order": {"agree": 2, "disagree": 1}, "mean_difference": -2.53, "mean_absolute_difference_as_percent_of_the_mean_size": 73.0, "mean_absolute_difference_in_changes_between_members_as_percent_of_their_mean_size": 59.2}, "rev-vdW-DF2 against r²SCAN+rVV10": {"on_each_member's_sign": {"agree": 3, "disagree": 0}, "on_each_pair's_order": {"agree": 3, "disagree": 0}, "mean_difference": -0.31, "mean_absolute_difference_as_percent_of_the_mean_size": 9.0, "mean_absolute_difference_in_changes_between_members_as_percent_of_their_mean_size": 19.7}}}]}